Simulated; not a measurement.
{"series": "Whole layers on fcc Co(110)", "what_changes": "the metal", "about": "These values are gathered from the members' own records, and the series may have further members that aren't given here. A pair of members is compared in the methods that have both. The methods disagree on it if two put it in opposite orders, each by more than any stated margin, and it's otherwise too close to tell if one is within that margin. Signs are counted likewise. A percentage is null where the mean size is within the margin. Agreement between methods doesn't show that they're right.", "quantities": [{"quantity": "layer 1's energy per atom over the bulk metal, in eV", "methods_and_checks": ["Slab DFT in our DFT code, on pseudomorphic layers in the face's smallest cell, whose stacking r²SCAN+rVV10 chose and each method relaxed (VASP's values are single points). A negative first layer wets. This method missed our own mark against measurements. In r²SCAN+rVV10 the first layer's sign gave the observed growth in 29 of 35 pairs, and wrongly said 'wets' in 1 and 'does not wet' in 5, while guessing that metals alone are wetted gets 29. Most of the latter misses are cobalt's. Real growth needn't be in equilibrium, and no nitride or carbide was among those pairs. On twelve of their own faces, metals' layers, which should be zero, were within 0.04 eV of it (about 1% of their cohesive energies). The smallest cell can hold a layer that isn't stable. "], "members": [{"member": "Cu", "note": "Its own record lists doubts.", "r²SCAN+rVV10": -0.11, "PBEsol": -0.2, "rev-vdW-DF2": -0.2, "RPBE": -0.17}, {"member": "Fe", "r²SCAN+rVV10": -0.15, "PBEsol": 0.01, "rev-vdW-DF2": 0.0, "RPBE": -0.03}, {"member": "Ni", "note": "Its own record lists doubts.", "r²SCAN+rVV10": -0.08, "PBEsol": -0.13, "rev-vdW-DF2": -0.13, "RPBE": -0.12}, {"member": "Ru", "r²SCAN+rVV10": 0.58, "PBEsol": 0.57, "rev-vdW-DF2": 0.58, "RPBE": 0.56}, {"member": "V", "note": "Its own record lists doubts.", "r²SCAN+rVV10": 0.16, "PBEsol": -0.06, "rev-vdW-DF2": 0.01, "RPBE": 0.12}], "agreement": {"margin": 0.04, "PBEsol against r²SCAN+rVV10": {"on_each_member's_sign": {"agree": 3, "disagree": 1, "too_close_to_tell": 1}, "on_each_pair's_order": {"agree": 6, "disagree": 2, "too_close_to_tell": 2}, "mean_difference": -0.042, "mean_absolute_difference_as_percent_of_the_mean_size": 49.1, "mean_absolute_difference_in_changes_between_members_as_percent_of_their_mean_size": 48.6}, "rev-vdW-DF2 against r²SCAN+rVV10": {"on_each_member's_sign": {"agree": 3, "disagree": 0, "too_close_to_tell": 2}, "on_each_pair's_order": {"agree": 6, "disagree": 1, "too_close_to_tell": 3}, "mean_difference": -0.028, "mean_absolute_difference_as_percent_of_the_mean_size": 40.7, "mean_absolute_difference_in_changes_between_members_as_percent_of_their_mean_size": 39.9}, "RPBE against r²SCAN+rVV10": {"on_each_member's_sign": {"agree": 4, "disagree": 0, "too_close_to_tell": 1}, "on_each_pair's_order": {"agree": 7, "disagree": 1, "too_close_to_tell": 2}, "mean_difference": -0.008, "mean_absolute_difference_as_percent_of_the_mean_size": 25.9, "mean_absolute_difference_in_changes_between_members_as_percent_of_their_mean_size": 22.0}}}, {"quantity": "layer 2's energy per atom over the bulk metal, in eV", "methods_and_checks": ["Slab DFT in our DFT code, on pseudomorphic layers in the face's smallest cell, whose stacking r²SCAN+rVV10 chose and each method relaxed (VASP's values are single points). A negative first layer wets. This method missed our own mark against measurements. In r²SCAN+rVV10 the first layer's sign gave the observed growth in 29 of 35 pairs, and wrongly said 'wets' in 1 and 'does not wet' in 5, while guessing that metals alone are wetted gets 29. Most of the latter misses are cobalt's. Real growth needn't be in equilibrium, and no nitride or carbide was among those pairs. On twelve of their own faces, metals' layers, which should be zero, were within 0.04 eV of it (about 1% of their cohesive energies). The smallest cell can hold a layer that isn't stable. "], "members": [{"member": "Cu", "note": "Its own record lists doubts.", "r²SCAN+rVV10": -0.08, "PBEsol": -0.04, "rev-vdW-DF2": -0.03, "RPBE": -0.03}, {"member": "Fe", "r²SCAN+rVV10": 0.12, "PBEsol": 0.2, "rev-vdW-DF2": 0.18, "RPBE": 0.15}, {"member": "Ni", "note": "Its own record lists doubts.", "r²SCAN+rVV10": 0.02, "PBEsol": 0.01, "rev-vdW-DF2": 0.01, "RPBE": 0.01}, {"member": "Ru", "r²SCAN+rVV10": 0.45, "PBEsol": 0.54, "rev-vdW-DF2": 0.51, "RPBE": 0.38}, {"member": "V", "note": "Its own record lists doubts.", "r²SCAN+rVV10": 0.15, "PBEsol": 0.25, "rev-vdW-DF2": 0.23, "RPBE": 0.25}], "agreement": {"margin": 0.04, "PBEsol against r²SCAN+rVV10": {"on_each_member's_sign": {"agree": 3, "disagree": 0, "too_close_to_tell": 2}, "on_each_pair's_order": {"agree": 9, "disagree": 0, "too_close_to_tell": 1}, "mean_difference": 0.06, "mean_absolute_difference_as_percent_of_the_mean_size": 39.0, "mean_absolute_difference_in_changes_between_members_as_percent_of_their_mean_size": 22.7}, "rev-vdW-DF2 against r²SCAN+rVV10": {"on_each_member's_sign": {"agree": 3, "disagree": 0, "too_close_to_tell": 2}, "on_each_pair's_order": {"agree": 8, "disagree": 0, "too_close_to_tell": 2}, "mean_difference": 0.048, "mean_absolute_difference_as_percent_of_the_mean_size": 31.7, "mean_absolute_difference_in_changes_between_members_as_percent_of_their_mean_size": 16.0}, "RPBE against r²SCAN+rVV10": {"on_each_member's_sign": {"agree": 3, "disagree": 0, "too_close_to_tell": 2}, "on_each_pair's_order": {"agree": 8, "disagree": 0, "too_close_to_tell": 2}, "mean_difference": 0.02, "mean_absolute_difference_as_percent_of_the_mean_size": 31.7, "mean_absolute_difference_in_changes_between_members_as_percent_of_their_mean_size": 33.6}}}, {"quantity": "the first layer buried under the substrate's top one, over lying on it, in eV per atom", "methods_and_checks": ["Slab DFT in our DFT code, on pseudomorphic layers in the face's smallest cell, whose stacking r²SCAN+rVV10 chose and each method relaxed (VASP's values are single points). A negative first layer wets. This method missed our own mark against measurements. In r²SCAN+rVV10 the first layer's sign gave the observed growth in 29 of 35 pairs, and wrongly said 'wets' in 1 and 'does not wet' in 5, while guessing that metals alone are wetted gets 29. Most of the latter misses are cobalt's. Real growth needn't be in equilibrium, and no nitride or carbide was among those pairs. On twelve of their own faces, metals' layers, which should be zero, were within 0.04 eV of it (about 1% of their cohesive energies). The smallest cell can hold a layer that isn't stable. "], "members": [{"member": "Cu", "note": "Its own record lists doubts.", "r²SCAN+rVV10": 0.5, "PBEsol": 0.66, "rev-vdW-DF2": 0.66, "RPBE": 0.62}, {"member": "Fe", "r²SCAN+rVV10": 0.2, "PBEsol": 0.09, "rev-vdW-DF2": 0.08, "RPBE": 0.09}, {"member": "Ni", "note": "Its own record lists doubts.", "r²SCAN+rVV10": 0.05, "PBEsol": 0.12, "rev-vdW-DF2": 0.12, "RPBE": 0.1}, {"member": "Ru", "r²SCAN+rVV10": 0.04, "PBEsol": -0.01, "rev-vdW-DF2": -0.01, "RPBE": -0.03}, {"member": "V", "note": "Its own record lists doubts.", "r²SCAN+rVV10": 0.04, "PBEsol": -0.07, "rev-vdW-DF2": -0.12, "RPBE": -0.09}], "agreement": {"margin": 0.04, "PBEsol against r²SCAN+rVV10": {"on_each_member's_sign": {"agree": 3, "disagree": 0, "too_close_to_tell": 2}, "on_each_pair's_order": {"agree": 6, "disagree": 0, "too_close_to_tell": 4}, "mean_difference": -0.008, "mean_absolute_difference_as_percent_of_the_mean_size": 60.2, "mean_absolute_difference_in_changes_between_members_as_percent_of_their_mean_size": 66.7}, "rev-vdW-DF2 against r²SCAN+rVV10": {"on_each_member's_sign": {"agree": 3, "disagree": 0, "too_close_to_tell": 2}, "on_each_pair's_order": {"agree": 6, "disagree": 0, "too_close_to_tell": 4}, "mean_difference": -0.02, "mean_absolute_difference_as_percent_of_the_mean_size": 67.5, "mean_absolute_difference_in_changes_between_members_as_percent_of_their_mean_size": 76.9}, "RPBE against r²SCAN+rVV10": {"on_each_member's_sign": {"agree": 3, "disagree": 0, "too_close_to_tell": 2}, "on_each_pair's_order": {"agree": 6, "disagree": 0, "too_close_to_tell": 4}, "mean_difference": -0.028, "mean_absolute_difference_as_percent_of_the_mean_size": 57.8, "mean_absolute_difference_in_changes_between_members_as_percent_of_their_mean_size": 61.1}}}]}